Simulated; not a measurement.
{"title": "Ordered monolayers of R–SH (R = undecyl) on bare Cu(111)", "method": "Plane-wave PAW DFT in VASP 6.6.1, at 0 K with no vibrations. rev-vdW-DF2 relaxed the structures, and r²SCAN+rVV10, optB88-vdW and BEEF-vdW are single points on those. The three vdW-DFs use VASP's recommended PAW datasets at 500 eV, and r²SCAN+rVV10 harder ones at 600 eV. The single points have real-space projectors, a dipole correction and on a metal a finer mesh of k-points than the relaxations. Smearing is Gaussian, of 0.15 eV on a metal and otherwise 0.03, and energies are extrapolated to none. At each density, rigid molecules with extended chains were packed from random starts, the learned potential PET-MAD-S with D3 relaxed and varied the best of those, and DFT relaxed the lowest few. The free molecule is the lowest of up to four conformers, with its chain extended.", "known_errors": "This kind of calculation missed our marks against measured monolayers, each of which was compared at its measured density, or else at the one with the lowest energy per molecule. For 33 layers the change of work function was off by 0.5 to 0.6 eV (69 to 87%, by the functional), mostly too negative, which is about as poor as guessing one value. Only 8 of those were measured from a clean face, and there rev-vdW-DF2 was off by 0.4 eV (56%). The tilts of 22 were off by 23° (109%), mostly too large. The thicknesses of 13 were off by 18%, and the densities of 18 by 19%, both mostly too small. The energies are unchecked. A second, harder search of 55 random layers found a packing over 0.1 eV lower for 3 of them, by up to 0.3 eV (16%). It moved their changes of work function, which depend strongly on the packing, by about 0.14 eV (12%) on average, and by up to 1.6 eV. Finer k-points moved 16 layers' energies by at most 0.02 eV (0.3% on average). The layer is a perfect crystal with at most three molecules in its cell, on a flat face. So small a cell can space the heads unevenly, which overstates a layer's crowding. A real layer has disordered chains, domains and pinholes, and may rebuild the face, as thiolates do on Cu, Ag and Au by binding adatoms. The search started from the stated form of the head, with acidic protons free to move, so another form may be lower. No barrier to forming the layer, or to its falling apart, was calculated. The energies leave out the entropy that a gas loses on binding, and any solvent, so they don't by themselves say which density forms. ", "face": {"name": "bare Cu(111)", "made": "The slab was cut from the bulk crystal, with 4 atomic layers. The lowest 2 are held at the bulk's places. It keeps the lattice constants of r²SCAN+rVV10, and was relaxed again in each layer's own cell."}, "molecule": {"formula": "C₁₁H₂₄S", "smiles": "SCCCCCCCCCCC", "R": "undecyl"}, "equation": "R–SH → RS* + ½ H₂", "notation": "* marks what is on the face, and a negative energy is downhill from the clean face and the gas. A tilt is from the face's normal, and the thickness runs from the clean face's highest atom to each molecule's highest, both other than H, and is averaged over the cell's molecules. The change of work function is that of the vacuum level over the face, against that under the slab.", "layers": [{"molecules_per_nm²": 5.21, "area_per_molecule_Å²": 19.2, "molecules_in_the_cell": 2, "k_points": "5×10", "energy_of_the_equation_per_molecule_eV": {"rev-vdW-DF2": -1.97, "r²SCAN+rVV10": -2.23, "optB88-vdW": -2.33, "BEEF-vdW": -1.23}, "energy_per_area_in_rev-vdW-DF2_eV_per_nm²": -10.2, "change_of_work_function_eV": {"rev-vdW-DF2": -1.46, "r²SCAN+rVV10": -1.5, "optB88-vdW": -1.41, "BEEF-vdW": -1.29}, "work_function_of_the_clean_slab_eV": {"rev-vdW-DF2": 5.07, "r²SCAN+rVV10": 4.95, "optB88-vdW": 5.09, "BEEF-vdW": 4.99}, "tilt_of_each_tail_degrees": [32, 33], "thickness_Å": 13.8, "gauche_bonds_within_the_cell's_tails": 0, "each_molecule's_bonds_to_the_face_Å": ["S–Cu 2.28, S–Cu 2.28, S–Cu 2.82", "S–Cu 2.29, S–Cu 2.38, S–Cu 2.39"], "packings_relaxed_with_the_potential": 80, "DFT's_other_packings_above_it_eV_per_molecule": [0.04, 0.1]}, {"molecules_per_nm²": 4.55, "area_per_molecule_Å²": 22.0, "molecules_in_the_cell": 1, "k_points": "9×9", "energy_of_the_equation_per_molecule_eV": {"rev-vdW-DF2": -1.97, "r²SCAN+rVV10": -2.17, "optB88-vdW": -2.33, "BEEF-vdW": -1.42}, "energy_per_area_in_rev-vdW-DF2_eV_per_nm²": -9.0, "change_of_work_function_eV": {"rev-vdW-DF2": -1.17, "r²SCAN+rVV10": -1.18, "optB88-vdW": -1.07, "BEEF-vdW": -0.99}, "work_function_of_the_clean_slab_eV": {"rev-vdW-DF2": 5.08, "r²SCAN+rVV10": 4.96, "optB88-vdW": 5.09, "BEEF-vdW": 4.98}, "tilt_of_each_tail_degrees": [38], "thickness_Å": 13.0, "gauche_bonds_within_the_cell's_tails": 0, "each_molecule's_bonds_to_the_face_Å": ["S–Cu 2.29, S–Cu 2.29"], "packings_relaxed_with_the_potential": 58, "DFT's_other_packings_above_it_eV_per_molecule": [0.01, 0.01]}, {"molecules_per_nm²": 3.64, "area_per_molecule_Å²": 27.4, "molecules_in_the_cell": 1, "k_points": "7×10", "energy_of_the_equation_per_molecule_eV": {"rev-vdW-DF2": -2.0, "r²SCAN+rVV10": -2.28, "optB88-vdW": -2.34, "BEEF-vdW": -1.3}, "energy_per_area_in_rev-vdW-DF2_eV_per_nm²": -7.3, "change_of_work_function_eV": {"rev-vdW-DF2": -1.02, "r²SCAN+rVV10": -1.05, "optB88-vdW": -0.96, "BEEF-vdW": -0.88}, "work_function_of_the_clean_slab_eV": {"rev-vdW-DF2": 5.07, "r²SCAN+rVV10": 4.95, "optB88-vdW": 5.08, "BEEF-vdW": 4.99}, "tilt_of_each_tail_degrees": [53], "thickness_Å": 10.4, "gauche_bonds_within_the_cell's_tails": 0, "each_molecule's_bonds_to_the_face_Å": ["S–Cu 2.27, S–Cu 2.29"], "packings_relaxed_with_the_potential": 59, "DFT's_other_packings_above_it_eV_per_molecule": [0.06, 0.13]}], "between_the_densities": {"molecules_per_nm²_with_the_lowest_energy_per_molecule": {"rev-vdW-DF2": 3.64, "r²SCAN+rVV10": 3.64, "optB88-vdW": 3.64, "BEEF-vdW": 4.55}, "one_density_is_within_0.05_eV_of_the_lowest_in_every_method": false, "energy_of_each_added_molecule_eV": {"from 3.64 to 4.55 per nm²": {"rev-vdW-DF2": -1.8, "r²SCAN+rVV10": -1.7, "optB88-vdW": -2.3, "BEEF-vdW": -1.9}, "from 4.55 to 5.21 per nm²": {"rev-vdW-DF2": -2.0, "r²SCAN+rVV10": -2.6, "optB88-vdW": -2.3, "BEEF-vdW": 0.1}}, "note": "An added molecule's energy is a small difference between two layers, which magnifies their errors several times."}, "structure_of_one_layer": {"molecules_per_nm²": 4.55, "cell_Å": [[5.035, 0.0, 0.0], [2.518, 4.36, 0.0], [0.0, 0.0, 42.0]], "atoms_Å": ["Cu 3.78 3.63 1.00 held", "Cu 5.04 2.91 3.06 held", "Cu 6.29 2.18 5.13", "Cu 2.55 1.44 7.13", "Cu 2.52 1.45 1.00 held", "Cu 3.78 0.73 3.06 held", "Cu 5.03 0.00 5.18", "Cu 3.80 3.62 7.14", "Cu 6.29 3.63 1.00 held", "Cu 2.52 2.91 3.06 held", "Cu 3.79 2.17 5.12", "Cu 5.06 1.43 7.30", "Cu 5.04 1.45 1.00 held", "Cu 1.26 0.73 3.06 held", "Cu 2.53 -0.01 5.12", "Cu 6.31 3.65 7.31", "S 5.82 2.45 9.20", "C 4.31 3.02 10.11", "C 4.63 3.78 11.39", "C 3.33 4.16 12.11", "C 3.55 4.92 13.42", "C 2.23 5.26 14.11", "C 2.40 6.00 15.44", "C 1.07 6.33 16.12", "C 1.23 7.06 17.46", "C -0.10 7.37 18.15", "C 0.07 8.09 19.49", "C -1.26 8.39 20.17", "H 3.70 3.66 9.44", "H 3.71 2.11 10.32", "H 5.26 3.16 12.05", "H 5.21 4.69 11.14", "H 2.74 3.24 12.31", "H 2.71 4.77 11.42", "H 4.12 5.85 13.23", "H 4.18 4.31 14.10", "H 1.60 5.87 13.43", "H 1.66 4.33 14.29", "H 2.97 6.93 15.28", "H 3.02 5.39 16.13", "H 0.45 6.94 15.44", "H 0.50 5.39 16.28", "H 1.86 6.45 18.14", "H 1.79 8.00 17.29", "H -0.66 6.44 18.30", "H -0.72 7.99 17.47", "H 0.70 7.48 20.15", "H 0.62 9.03 19.33", "H -1.12 8.92 21.13", "H -1.91 9.01 19.53", "H -1.81 7.45 20.39"]}, "run_times": ["rev-vdW-DF2 relaxation of a molecule in VASP, with the learned potential PET-MAD-S choosing the steps, 2 runs (36 atoms): 299 to 651 s each on 32 vCPUs (AMD EPYC).", "single points of a molecule in VASP, in rev-vdW-DF2, optB88-vdW, BEEF-vdW (36 atoms): 422 s on 32 vCPUs (AMD EPYC).", "single points of a molecule in VASP, in r²SCAN+rVV10 (36 atoms): 440 s on 32 vCPUs (AMD EPYC).", "rev-vdW-DF2 relaxation of a molecule in VASP, with the learned potential PET-MAD-S choosing the steps (2 atoms): 160 s on 8 vCPUs (AMD EPYC).", "single points of a molecule in VASP, in rev-vdW-DF2, optB88-vdW, BEEF-vdW (2 atoms): 206 s on 8 vCPUs (AMD EPYC).", "single points of a molecule in VASP, in r²SCAN+rVV10 (2 atoms): 183 s on 8 vCPUs (AMD EPYC).", "search over packings with the learned potential PET-MAD-S and D3 (98 atoms): 545 s on 32 vCPUs (AMD EPYC).", "rev-vdW-DF2 relaxation in VASP, with the learned potential PET-MAD-S choosing the steps, 9 runs (51 to 98 atoms): 1,706 to 6,022 s each on 32 vCPUs (AMD EPYC).", "rev-vdW-DF2 relaxation in VASP, with the learned potential PET-MAD-S choosing the steps, 7 runs (16 to 28 atoms): 631 to 1,316 s each on 16 vCPUs (AMD EPYC, Intel Xeon).", "single points in VASP, in rev-vdW-DF2, optB88-vdW, BEEF-vdW, 4 runs (51 to 98 atoms): 1,349 to 3,367 s each on 32 vCPUs (AMD EPYC, Intel Xeon).", "single points in VASP, in r²SCAN+rVV10, 6 runs (16 to 98 atoms): 1,221 to 4,314 s each on 32 vCPUs (AMD EPYC).", "single points in VASP, in rev-vdW-DF2, with spin, 3 runs (51 to 98 atoms): 643 to 1,389 s each on 32 vCPUs (AMD EPYC).", "single points in VASP, in rev-vdW-DF2, optB88-vdW, BEEF-vdW, 4 runs (16 to 28 atoms): 1,623 to 3,507 s each on 16 vCPUs (AMD EPYC, Intel Xeon).", "search over packings with the learned potential PET-MAD-S and D3, 2 runs (51 to 55 atoms): 161 to 225 s each on 16 vCPUs (AMD EPYC)."]}